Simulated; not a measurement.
{"material": "I4/mmm Pt₂Si(112) on P-4m2 AlGaAs₂(100) [zincblende (110)]", "family": "metals on semiconductors and insulators", "design": {"substrate": "AlGaAs2", "film": "Pt2Si", "fit": 1}, "method": "One abrupt interface between two stoichiometric slabs in vacuum, at 0 K, with the film strained to the substrate. Indices are on the axes of each space group's standard setting. Each crystal was relaxed beforehand in r²SCAN+rVV10 in VASP. The learned potential PET-MAD ranked its faces and endings, and with D3 chose the arrangement, and but for magnetic metals and some other magnets set the film's thinning and inner displacements and each slab's far face, which DFT holds as they are. r²SCAN+rVV10 in our DFT code (PAW, 480 eV, dipole correction) relaxed up to 6 Å on each side of the interface, and the same atoms of each slab alone, for up to three pairs of endings. The values are those of the pair with the highest work of separation less the cost of its two cuts, which is the potential's less what the bare slabs gain in DFT. Band edges are those of the unstrained bulk crystals in HSE06, plus any spin–orbit shift from r²SCAN in VASP, lined up by the atoms' potentials in each slab's middle, and followed to the interface along any field there.", "check_against_measurements": {"summary": "The barriers were compared with published measurements on 249 pairs, whatever face was measured and with a pair's two barriers related by its measured gap, and were 0.45 eV off for electrons and 0.53 for holes (root mean square), with the largest misses on wide gaps. Their differences between two substrates under one metal beat predicting none, though for electrons only narrowly without the gaps of over 5 eV, but those between two metals on one substrate didn't: they were 0.44 eV off against 0.38, though 70% of those measured at 0.2 eV or more had the right sign. The works were compared with those of 62 pairs, mostly from liquid drops on ceramics or glass and then raised by 28% (the median by which the solid metals' calculated surface energies exceed their liquids' measured surface tensions), and were 0.76 J/m² too high on average, most of all on nitrides, SiC and diamond, and their differences were worse than predicting none (1.04 against 0.54 J/m²). The dipole is unchecked. Where two metals' barriers were calculated to differ by 0.65 eV or more, the measured difference was typically a third of that, so a ranking of metals is the calculation's, and may not hold in real contacts. The 25 electron barriers that were calculated at 0.6 eV or less, with 1.5 eV or more for holes, were 0.5 eV too low on average. About a fifth of the library was added after this comparison: most of its magnets, ordered alloys and semimetals, every crystal of over 24 atoms, and those with Pr, Nd or a noble gas. Eleven electron barriers with those metals, seven of them Cr's, were then 0.77 eV off, or 0.43 without Cr on BN, which was 2.2 eV too low. Three more were stopped unfinished.", "properties": {"electron barrier": {"bar": "missed, with an error in a change of substrate of 0.63 eV, against a bar of 0.40 and 1.31 for predicting no change", "least_change_taken_as_resolved": "0.65 eV"}, "hole barrier": {"bar": "missed, with an error in a change of substrate of 0.80 eV, against a bar of 0.40 and 1.71 for predicting no change", "least_change_taken_as_resolved": "0.8 eV"}}, "failed": {"a barrier's change between two metals on one substrate": "an error of 0.44 eV, against a bar of 0.40 and 0.38 for predicting no change", "work of separation": "an error in a change of 1.04 J/m², against a bar of 0.45 and 0.54 for predicting no change"}}, "known_limit": "Against measurements of liquid metals on crystals with a gap, this method's works of separation did worse than predicting no change. They are those of ideal, clean faces, and can be many times the measured ones, above all on diamond, SiC and nitrides.", "warnings": ["Under this face, AlGaAs₂'s ordered cell has planes with unlike shares of Ga and Al, where a random alloy's are alike. So its bare levels and the values belong to this ordering and ending, and needn't be the alloy's.", "AlGaAs₂ is a small ordered cell, which stands for a crystal whose mixed atoms are usually disordered. Its gap and band edges may differ from a random one's by a few tenths of an eV.", "Nothing tests how far the two crystals would react in time, or whether this interface could be grown. Other faces, endings or oxygen contents can give very different values."], "substrate": {"formula": "AlGaAs2", "space_group": "P-4m2", "lattice_lengths_A": [3.996, 3.996, 5.672], "face": "(100)", "cells_in_the_ending": 1, "outer_planes_before_relaxing": "AlAs, GaAs at 2.0 Å", "on_the_relaxed_bare_face": "each element's outermost atom lies at a depth of 0.0 Å for As, 0.7 Å for Al and 2.2 Å for Ga", "hse06_gap_eV": 1.75, "r2scan_rvv10_gap_without_spin_orbit_coupling_eV": 1.46, "spin_orbit_coupling_included": true, "bare_ionisation_energy_eV": 5.42, "bare_electron_affinity_eV": 3.67}, "film": {"formula": "Pt2Si", "space_group": "I4/mmm", "lattice_lengths_A": [3.938, 3.938, 5.954], "face": "(112)", "cells_in_the_ending": 1, "outer_planes_before_relaxing": "Pt₂Si, Pt₂Si at 2.0 Å", "on_the_relaxed_bare_face": "each element's outermost atom lies at a depth of 0.0 Å for Si and 0.1 Å for Pt", "note": "The lattice lengths are the unstrained crystal's, and the bare levels the strained film's.", "bare_work_function_eV": 5.34}, "fit": "1 cell of Pt₂Si(112) on 1 of AlGaAs₂(100), with [11-1] along [010], in 22.7 Å² and 42 atoms; the film is strained by +1.8% and −2.0% in the plane and +0.3% along its normal", "values": {"electron_barrier_eV": 0.98, "hole_barrier_eV": 0.77, "work_of_separation_J_per_m2": 1.94, "shortest_distance_across_A": 2.44, "interface_dipole_eV": 0.7}, "standard_errors": {}, "definitions": {"electron_barrier_eV": "The substrate's conduction edge less the Fermi level.", "hole_barrier_eV": "The Fermi level less the substrate's valence edge.", "work_of_separation_J_per_m2": "The energy to part the interface into two relaxed slabs, with the film still strained.", "shortest_distance_across_A": "The shortest distance between an atom of the substrate and one of the film.", "interface_dipole_eV": "How far joining raises the film's levels against the substrate's, from where a common vacuum level puts them."}, "search": ["the learned potential PET-MAD, with D3's dispersion, relaxed 32 placings of 2 pairs of endings, and has a work of separation of 2.02 J/m² for this one", "AlGaAs₂ ends, before relaxing and in one cell of its face, in AlAs, GaAs at 2.0 Å", "Pt₂Si ends, before relaxing and in one cell of its face, in Pt₂Si, Pt₂Si at 2.0 Å", "AlGaAs₂'s indices are on its ordered cell's axes, and its (100) is the (110) face of its parent zincblende"], "other_endings": ["in the same DFT with AlGaAs₂ ending in GaAs, AlAs at 2.0 Å, which ranks 0.29 J/m² behind: electron barrier 0.85 eV, hole barrier 0.90 eV, dipole +0.73 eV and work of separation 1.66 J/m², with a bare ionisation energy of 5.51 eV for AlGaAs₂ and Pt–As nearest across (its joined cell's furthest atom, of Si, moved 0.33 Å)"], "bonding": "shortest distance across 2.44 Å (Pt–Al, the film's atom first); contacts within 1.17 times their covalent radii and 0.7 Å of both atoms' shortest: Pt–Al 8.8 per nm² at 2.44–2.59 Å, Pt–As 4.4 per nm² at 2.64 Å, Si–As 4.4 per nm² at 2.65 Å", "structure": {"cell_A": [[3.996, 0.0, 0.0], [0.0, 5.672, 0.0], [0.0, 0.0, 48.0]], "symbols": "Ga As Al As Ga As Al As Ga As Al As Ga As Al As Ga As Al As Ga As Al As Pt Pt Si Pt Pt Si Pt Pt Si Pt Pt Si Pt Pt Si Pt Pt Si", "substrate_atoms": 24, "positions_from_the_learned_potential_A": [[3.99, 5.25, 7.51], [1.99, 4.08, 6.82], [2.0, 2.85, 8.95], [3.99, 1.43, 9.07], [0.0, 5.65, 11.07], [2.0, 4.22, 11.02], [2.0, 2.84, 13.04], [0.0, 1.42, 13.04], [0.0, 0.0, 15.04], [2.0, 4.25, 15.04], [2.0, 2.84, 17.04], [0.0, 1.42, 17.04], [0.0, 0.0, 19.04], [2.0, 4.25, 19.04], [2.0, 2.84, 21.04], [0.0, 1.42, 21.04], [0.0, 0.0, 23.03], [2.0, 4.25, 23.03], [2.0, 2.84, 25.03], [0.0, 1.43, 25.02], [3.97, 5.65, 26.99], [1.98, 4.25, 27.03], [2.07, 2.99, 29.13], [0.08, 1.47, 28.93], [0.7, 4.11, 41.07], [0.7, 1.35, 41.08], [2.7, 2.73, 41.18], [2.7, 1.31, 39.1], [2.7, 4.15, 39.1], [0.7, 5.57, 39.19], [0.69, 4.15, 37.11], [0.69, 1.31, 37.11], [2.68, 2.73, 37.12], [2.69, 1.32, 35.1], [2.65, 4.14, 35.12], [0.67, 5.57, 35.1], [0.62, 4.14, 33.13], [0.69, 1.29, 33.08], [2.66, 2.73, 33.06], [2.59, 1.35, 31.06], [2.56, 4.25, 31.14], [0.58, 5.55, 30.99]], "relaxed_positions_A": [[3.99, 5.25, 7.51], [1.99, 4.08, 6.82], [2.0, 2.85, 8.95], [3.99, 1.43, 9.07], [0.0, 5.65, 11.07], [2.0, 4.22, 11.02], [2.0, 2.84, 13.04], [0.0, 1.42, 13.04], [0.0, 0.0, 15.04], [2.0, 4.25, 15.04], [2.0, 2.84, 17.04], [0.0, 1.42, 17.04], [0.0, 0.0, 19.04], [2.0, 4.25, 19.04], [2.0, 2.84, 21.04], [0.0, 1.42, 21.04], [0.0, 0.0, 23.03], [2.0, 4.25, 23.03], [2.0, 2.83, 25.04], [-0.0, 1.43, 25.02], [3.95, 5.65, 26.99], [1.97, 4.25, 27.03], [2.06, 2.98, 29.12], [0.07, 1.48, 28.92], [0.72, 4.1, 41.09], [0.72, 1.34, 41.1], [2.72, 2.72, 41.2], [2.71, 1.3, 39.12], [2.71, 4.14, 39.12], [0.71, 5.56, 39.21], [0.7, 4.15, 37.13], [0.7, 1.3, 37.13], [2.7, 2.72, 37.14], [2.7, 1.31, 35.12], [2.67, 4.14, 35.13], [0.69, 5.57, 35.11], [0.63, 4.13, 33.15], [0.68, 1.28, 33.1], [2.66, 2.71, 33.08], [2.56, 1.36, 31.08], [2.57, 4.25, 31.15], [0.58, 5.57, 30.99]], "largest_force_eV_per_A": 0.039}, "run_times": ["structure search with the learned potential PET-MAD and D3 (42 atoms): 125 s on 16 vCPUs (AMD EPYC).", "r²SCAN+rVV10 potentials and edges of a bulk crystal in our DFT code (4 atoms): 7 s on 16 vCPUs (Intel Xeon).", "HSE06 band edges of a bulk crystal in our DFT code (4 atoms): 9 s on 16 vCPUs (AMD EPYC).", "r²SCAN+rVV10 relaxation of a slab in our DFT code, 5 runs (18 to 42 atoms): 29 to 80 s each on 16 vCPUs (AMD EPYC).", "r²SCAN+rVV10 single point of a slab in our DFT code, 5 runs (18 to 42 atoms): 11 to 65 s each on 16 vCPUs (AMD EPYC)."]}